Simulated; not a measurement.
{"property": "segregation of a dopant, solute or vacancy to a planar fault", "host": "ZnTe", "host_structure": "zinc-blende", "fault": "intrinsic stacking fault on (1 1 1)", "guest": "O on a site of Te, neutral", "series": ["Guests on sites of Te at the intrinsic stacking fault on (1 1 1) in zinc-blende ZnTe"], "definition": "A segregation energy is that of the cell with the guest at a site, less that with it at the reference, 13.7 Å from the fault's middle. A negative one means that the fault binds the guest. The record is for this charge alone, which needn't be the stable one.", "method": "r²SCAN, with plane waves and PAW, in a fixed periodic cell of 192 sites, in which the faults lie 28 Å apart and the guest 15.0 Å from its images. The learned potential PET-MAD, which knows no charge, relaxed 20 starts, with the guest or its neighbours pushed off each site. r²SCAN relaxed every atom, from each ideal site and from a form off it, and from six pushes of the guest or a neighbour, shaken and without symmetry. The plane waves faded out smoothly about a cutoff of 540 eV, with Gaussian smearing of 0.01 eV, and energies are taken to zero width. The k-mesh was 2×2×1, shifted off Γ. The DFT code's search for lower electronic states ran on each final structure, and included magnetic ones. HSE06 and PBEsol repeated the main sites as single points on r²SCAN's structures, at 510 and 510 eV. The structures were scaled by 0.992 for PBEsol, which brings the pure host to that functional's own volume. There is no spin–orbit coupling, and no vibration or temperature. Neighbours are listed out to 3.23 Å, or to 1.22 times the nearest one's distance if that is more.", "known_errors": "No segregation energy has been checked against a measurement. Wider or longer cells moved ten guests' energies by 0.003 eV (3%) on average, and at most by 0.019. A search with about three times the starts, and harder shakes, changed one of 32 cases drawn at random by over 0.01 eV: an interstitial H, by 0.08. None of those guests had a lone pair.", "segregation_energy_on_the_site_nearest_the_fault's_middle_eV": {"r2SCAN": -0.006, "HSE06": -0.009, "PBEsol": -0.004}, "agreement": "Every method is within 0.01 of zero.", "lowest_site_near_the_fault": {"height_ang": 3.1, "segregation_energy_eV": {"r2SCAN": -0.008, "HSE06": -0.012, "PBEsol": -0.008}}, "sites": [{"height_ang": -0.45, "segregation_energy_eV": {"r2SCAN": -0.006, "HSE06": -0.009, "PBEsol": -0.004}, "r2SCAN": {"without_the_guest": {"stacking": "hexagonal", "neighbours_ang": "3 Zn at 2.651, 1 Zn at 2.656", "bader_charge_e": -0.61}, "neighbours_ang": "3 Zn at 1.946", "move_off_the_site_ang": 0.58, "bader_charge_e": -1.25, "gap_on_a_mesh_that_misses_the_band_edges_eV": 2.09}}, {"height_ang": 3.1, "segregation_energy_eV": {"r2SCAN": -0.008, "HSE06": -0.012, "PBEsol": -0.008}, "r2SCAN": {"without_the_guest": {"stacking": "hexagonal", "neighbours_ang": "3 Zn at 2.649, 1 Zn at 2.655", "bader_charge_e": -0.61}, "neighbours_ang": "3 Zn at 1.946", "move_off_the_site_ang": 0.57, "bader_charge_e": -1.25, "gap_on_a_mesh_that_misses_the_band_edges_eV": 2.08}}, {"height_ang": -3.99, "segregation_energy_eV": {"r2SCAN": 0.011}, "r2SCAN": {"without_the_guest": {"stacking": "cubic", "neighbours_ang": "4 Zn at 2.648", "bader_charge_e": -0.61}, "neighbours_ang": "3 Zn at 1.948", "move_off_the_site_ang": 0.52, "bader_charge_e": -1.25, "gap_on_a_mesh_that_misses_the_band_edges_eV": 2.07}}, {"height_ang": -11.05, "segregation_energy_eV": {"r2SCAN": 0.001}, "r2SCAN": {"without_the_guest": {"stacking": "cubic", "neighbours_ang": "4 Zn at 2.648", "bader_charge_e": -0.61}, "neighbours_ang": "3 Zn at 1.948", "move_off_the_site_ang": 0.52, "bader_charge_e": -1.25, "gap_on_a_mesh_that_misses_the_band_edges_eV": 2.06}}, {"height_ang": 13.69, "role": "the reference", "stands_at_eV": 0.0, "r2SCAN": {"without_the_guest": {"stacking": "cubic", "neighbours_ang": "4 Zn at 2.648", "bader_charge_e": -0.61}, "neighbours_ang": "3 Zn at 1.948", "move_off_the_site_ang": 0.52, "bader_charge_e": -1.25, "gap_on_a_mesh_that_misses_the_band_edges_eV": 2.05}}], "change_in_the_fault's_energy_for_each_percent_of_those_sites_mJ_per_m2": {"about": "It's an estimate for dilute guests spread at random, with no segregation. One part sums the energies on the 3 atomic planes of Te nearest the fault, and is uncertain by about 0.1, from the reference alone. The other is from the clean fault's energies in the DFT code under biaxial strains of ±2%, as each per cent changes the lattice by −0.158%, taken as alike along all axes.", "r2SCAN": -0.6, "its_parts": {"from_the_sites": 0.0, "from_the_lattice": -0.6}}, "relaxation_volume_at_the_reference_from_the_cell's_pressure_r2SCAN_ang3": -27.2, "clean_fault_r2SCAN": {"energy_mJ_per_m2": 22.3, "expansion_along_the_normal_ang": 0.034, "volume_for_each_site_ang3": 28.61}, "perfect_crystal_r2SCAN": {"space_group": "F-43m (216)", "unstrained_cell_to_which_the_indices_refer": {"a_ang": 6.114, "b_ang": 6.114, "c_ang": 6.114, "alpha": 90.0, "beta": 90.0, "gamma": 90.0}, "bulk_modulus_at_fixed_shape_and_sites_GPa": 50, "unstrained_gap_eV": 1.8}, "structures_r2SCAN": {"about": "The atoms are those nearest the guest, in Å from it, with z along the fault's normal.", "cell_ang": [[12.97, -7.488, 0.0], [0.0, 14.977, 0.0], [0.0, 0.0, 28.275]], "at_a_height_of_-0.45_ang": ["O 0.000 0.000 0.000", "Zn 0.247 0.142 -1.924", "Zn 0.307 -1.750 0.794", "Zn -1.362 1.141 0.794", "Zn 3.111 1.796 1.256", "Te -1.698 -3.438 0.156", "Te -3.826 0.249 0.156", "Te 0.436 -2.193 -3.279", "Te -1.681 1.474 -3.279", "Te 0.478 -2.140 3.544", "Te -1.614 1.484 3.544", "Te 2.523 -3.316 0.182", "Te -1.610 3.844 0.182", "Te 2.462 1.422 -3.184", "Zn -3.879 -2.240 1.028", "Zn -1.721 -3.498 -2.488", "Zn -3.890 0.259 -2.488", "Zn 0.434 0.250 4.619", "Te 2.633 4.077 0.162", "Te 4.848 0.242 0.162", "Te 2.658 1.534 3.781"], "at_the_reference": ["O 0.000 0.000 0.000", "Zn -0.264 -0.153 -1.924", "Zn -0.280 1.759 0.788", "Zn 1.384 -1.122 0.788", "Zn -3.037 -1.753 1.227", "Te 1.728 3.452 0.156", "Te 3.853 -0.229 0.156", "Te 1.746 1.008 -3.301", "Te -0.396 -2.600 -3.213", "Te -2.449 0.957 -3.214", "Te -0.429 2.155 3.524", "Te 1.652 -1.449 3.524", "Te 1.671 -3.820 0.181", "Te -2.472 3.357 0.181", "Zn 3.911 2.258 1.028", "Zn 1.783 3.512 -2.479", "Zn 3.933 -0.212 -2.479", "Te -2.605 -1.504 3.748", "Te -2.587 -4.047 0.155", "Te -4.798 -0.217 0.155"]}, "run_times": ["r²SCAN relaxation of the perfect crystal, in the DFT code (2 atoms): 9 s on 8 vCPUs (AMD EPYC).", "r²SCAN relaxation of a fault, with single points of it and of the perfect crystal, in the DFT code (16 atoms): 59 s on 16 vCPUs (AMD EPYC).", "a search of a guest's sites and forms on the learned potential PET-MAD (192 atoms): 68 s on 16 vCPUs (Intel Xeon).", "r²SCAN runs of the wide cell without a guest, in the DFT code, 2 runs (192 atoms): 103 to 347 s each on 16 vCPUs (AMD EPYC 9755, Intel Xeon).", "r²SCAN relaxation and single point of a guest at one site, in the DFT code, 26 runs (192 atoms): 735 to 3,398 s each on 16 vCPUs (AMD EPYC, Intel Xeon).", "r²SCAN relaxation and single point of a guest at one site, in the DFT code, 4 runs (192 atoms): 490 to 1,131 s each on 32 vCPUs (AMD EPYC, Intel Xeon).", "r²SCAN relaxation and single point of a guest at one site, in the DFT code, 10 runs (192 atoms): 31 to 34 s each on one H100.", "HSE06 single points on r²SCAN's structures, in the DFT code (192 atoms): 171 s on one H100.", "PBEsol search for the perfect crystal's volume, in the DFT code (2 atoms): 5 s on 8 vCPUs (AMD EPYC).", "PBEsol single points on r²SCAN's structures, in the DFT code, 3 runs (192 atoms): 16 s each on one H100."]}